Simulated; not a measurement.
{"material": "P2₁3 CoSi(100) on Fm-3m GeTe(100)", "family": "metals on semiconductors and insulators", "design": {"substrate": "GeTe Fm-3m", "film": "CoSi", "fit": 1}, "method": "One abrupt interface between two stoichiometric slabs in vacuum, at 0 K, with the film strained to the substrate. Indices are on the axes of each space group's standard setting. Each crystal was relaxed beforehand in r²SCAN+rVV10 in VASP. The learned potential PET-MAD ranked its faces and endings, and with D3 chose the arrangement, and but for magnetic metals and some other magnets set the film's thinning and inner displacements and each slab's far face, which DFT holds as they are. r²SCAN+rVV10 in our DFT code (PAW, 480 eV, dipole correction) relaxed up to 6 Å on each side of the interface, and the same atoms of each slab alone, for up to three pairs of endings. The values are those of the pair with the highest work of separation less the cost of its two cuts, which is the potential's less what the bare slabs gain in DFT. Band edges are those of the unstrained bulk crystals in HSE06, plus any spin–orbit shift from r²SCAN in VASP, lined up by the atoms' potentials in each slab's middle, and followed to the interface along any field there.", "check_against_measurements": {"summary": "The barriers were compared with published measurements on 249 pairs, whatever face was measured and with a pair's two barriers related by its measured gap, and were 0.45 eV off for electrons and 0.53 for holes (root mean square), with the largest misses on wide gaps. Their differences between two substrates under one metal beat predicting none, though for electrons only narrowly without the gaps of over 5 eV, but those between two metals on one substrate didn't: they were 0.44 eV off against 0.38, though 70% of those measured at 0.2 eV or more had the right sign. The works were compared with those of 62 pairs, mostly from liquid drops on ceramics or glass and then raised by 28% (the median by which the solid metals' calculated surface energies exceed their liquids' measured surface tensions), and were 0.76 J/m² too high on average, most of all on nitrides, SiC and diamond, and their differences were worse than predicting none (1.04 against 0.54 J/m²). The dipole is unchecked. Where two metals' barriers were calculated to differ by 0.65 eV or more, the measured difference was typically a third of that, so a ranking of metals is the calculation's, and may not hold in real contacts. The 25 electron barriers that were calculated at 0.6 eV or less, with 1.5 eV or more for holes, were 0.5 eV too low on average. About a fifth of the library was added after this comparison: most of its magnets, ordered alloys and semimetals, every crystal of over 24 atoms, and those with Pr, Nd or a noble gas. Eleven electron barriers with those metals, seven of them Cr's, were then 0.77 eV off, or 0.43 without Cr on BN, which was 2.2 eV too low. Three more were stopped unfinished.", "properties": {"electron barrier": {"bar": "missed, with an error in a change of substrate of 0.63 eV, against a bar of 0.40 and 1.31 for predicting no change", "least_change_taken_as_resolved": "0.65 eV"}, "hole barrier": {"bar": "missed, with an error in a change of substrate of 0.80 eV, against a bar of 0.40 and 1.71 for predicting no change", "least_change_taken_as_resolved": "0.8 eV"}}, "failed": {"a barrier's change between two metals on one substrate": "an error of 0.44 eV, against a bar of 0.40 and 0.38 for predicting no change", "work of separation": "an error in a change of 1.04 J/m², against a bar of 0.45 and 0.54 for predicting no change"}}, "known_limit": "Against measurements of liquid metals on crystals with a gap, this method's works of separation did worse than predicting no change. They are those of ideal, clean faces, and can be many times the measured ones, above all on diamond, SiC and nitrides. Our DFT code often warns that a k-mesh, which is shifted off Γ, lacks the crystal's symmetry. For 107 bulk crystals with that warning, the HSE06 gaps were within 0.1 eV of VASP's. Its effect on the slabs is untested.", "warnings": ["Spin–orbit coupling may close or invert GeTe's gap, which these edges don't allow for, so they may be out by a few tenths of an eV.", "Nothing tests how far the two crystals would react in time, or whether this interface could be grown. Other faces, endings or oxygen contents can give very different values."], "caution": "Some of these results are doubtful; see the notes after them.", "substrate": {"formula": "GeTe", "space_group": "Fm-3m", "lattice_lengths_A": [5.945, 5.945, 5.945], "face": "(100)", "cells_in_the_ending": 1, "outer_planes_before_relaxing": "GeTe, GeTe at 3.0 Å", "on_the_relaxed_bare_face": "each element's outermost atom lies at a depth of 0.0 Å for Te and 0.2 Å for Ge", "hse06_gap_eV": 0.28, "r2scan_rvv10_gap_without_spin_orbit_coupling_eV": 0.12, "spin_orbit_coupling_included": true, "bare_ionisation_energy_eV": 4.28, "bare_electron_affinity_eV": 4.0}, "film": {"formula": "CoSi", "space_group": "P2_13", "lattice_lengths_A": [4.376, 4.376, 4.376], "face": "(100)", "cells_in_the_ending": 1, "outer_planes_before_relaxing": "CoSi, CoSi at 0.9 Å, CoSi at 2.2 Å", "on_the_relaxed_bare_face": "each element's outermost atom lies at a depth of 0.0 Å for Si and 0.0 Å for Co", "note": "The lattice lengths are the unstrained crystal's, and the bare levels the strained film's.", "bare_work_function_eV": 4.63}, "fit": "1 cell of CoSi(100) on 1 of GeTe(100), with [001] along [011], in 17.7 Å² and 40 atoms; the film is strained by −3.9% and −3.9% in the plane and +3.8% along its normal", "values": {"electron_barrier_eV": 0.39, "hole_barrier_eV": -0.11, "work_of_separation_J_per_m2": 1.71, "shortest_distance_across_A": 2.48, "interface_dipole_eV": 0.25}, "standard_errors": {"electron_barrier_eV": 0.2, "hole_barrier_eV": 0.2, "interface_dipole_eV": 0.2}, "definitions": {"electron_barrier_eV": "The substrate's conduction edge less the Fermi level.", "hole_barrier_eV": "The Fermi level less the substrate's valence edge.", "work_of_separation_J_per_m2": "The energy to part the interface into two relaxed slabs, with the film still strained.", "shortest_distance_across_A": "The shortest distance between an atom of the substrate and one of the film.", "interface_dipole_eV": "How far joining raises the film's levels against the substrate's, from where a common vacuum level puts them.", "standard_errors": "Rough allowances for tied endings, a field in a slab, charge in r²SCAN's bands or a semimetal's gap on the k-mesh. They aren't statistical, and leave out the method's own error."}, "search": ["the learned potential PET-MAD, with D3's dispersion, relaxed 32 placings, and has a work of separation of 1.74 J/m² for this one", "GeTe ends, before relaxing and in one cell of its face, in GeTe, GeTe at 3.0 Å", "CoSi ends, before relaxing and in one cell of its face, in CoSi, CoSi at 0.9 Å, CoSi at 2.2 Å", "CoSi is chiral, and the search may have laid it in either hand"], "other_endings": [], "bonding": "shortest distance across 2.48 Å (Co–Ge, the film's atom first); contacts within 1.17 times their covalent radii and 0.7 Å of both atoms' shortest: Co–Ge 11.3 per nm² at 2.48–2.70 Å, Co–Te 5.7 per nm² at 2.56 Å, Si–Te 5.7 per nm² at 2.81 Å", "structure": {"cell_A": [[4.204, 0.0, 0.0], [0.0, 4.204, 0.0], [0.0, 0.0, 50.4]], "symbols": "Ge Te Ge Te Ge Te Ge Te Ge Te Ge Te Ge Te Ge Te Co Si Si Co Co Si Si Co Co Si Si Co Co Si Si Co Co Si Si Co Co Si Si Co", "substrate_atoms": 16, "positions_from_the_learned_potential_A": [[2.1, 2.27, 7.73], [0.0, 4.08, 7.56], [4.2, 0.09, 10.39], [2.1, 2.0, 10.51], [2.1, 2.1, 13.54], [0.0, 0.0, 13.54], [0.0, 0.0, 16.51], [2.1, 2.1, 16.51], [2.1, 2.1, 19.48], [0.0, 0.0, 19.48], [0.0, 0.0, 22.45], [2.1, 2.1, 22.45], [1.89, 2.1, 25.31], [0.06, 4.18, 25.37], [0.69, 3.99, 29.01], [2.53, 1.87, 28.32], [4.04, 1.66, 42.77], [0.65, 3.76, 42.84], [1.93, 1.71, 42.11], [2.77, 3.78, 41.87], [0.71, 0.44, 40.58], [4.07, 2.5, 40.6], [2.78, 0.41, 39.74], [1.92, 2.55, 39.66], [4.03, 1.68, 38.37], [0.67, 3.82, 38.33], [1.95, 1.72, 37.5], [2.81, 3.78, 37.44], [0.71, 0.44, 36.12], [4.06, 2.51, 36.07], [2.78, 0.4, 35.24], [1.93, 2.54, 35.19], [4.03, 1.67, 33.89], [0.68, 3.81, 33.83], [1.96, 1.72, 32.98], [2.81, 3.78, 32.95], [0.7, 0.46, 31.64], [4.06, 2.52, 31.52], [2.81, 0.49, 30.77], [1.95, 2.62, 30.7]], "relaxed_positions_A": [[2.1, 2.27, 7.73], [0.0, 4.08, 7.56], [4.2, 0.09, 10.39], [2.1, 2.0, 10.51], [2.1, 2.1, 13.54], [0.0, 0.0, 13.54], [0.0, 0.0, 16.51], [2.1, 2.1, 16.51], [2.1, 2.1, 19.48], [0.0, 0.0, 19.48], [0.0, 0.0, 22.45], [2.1, 2.1, 22.45], [1.86, 2.15, 25.26], [-0.03, 4.19, 25.36], [0.7, 3.96, 29.05], [2.53, 1.86, 28.34], [4.04, 1.65, 42.83], [0.65, 3.76, 42.91], [1.93, 1.7, 42.18], [2.77, 3.77, 41.94], [0.71, 0.43, 40.65], [4.07, 2.49, 40.67], [2.78, 0.4, 39.81], [1.93, 2.54, 39.73], [4.03, 1.67, 38.44], [0.68, 3.81, 38.4], [1.96, 1.71, 37.56], [2.81, 3.77, 37.51], [0.72, 0.43, 36.19], [4.07, 2.5, 36.13], [2.78, 0.4, 35.3], [1.94, 2.54, 35.23], [4.04, 1.67, 33.92], [0.68, 3.81, 33.87], [1.97, 1.72, 33.02], [2.81, 3.78, 32.96], [0.72, 0.46, 31.66], [4.09, 2.51, 31.56], [2.82, 0.5, 30.78], [1.98, 2.63, 30.71]], "largest_force_eV_per_A": 0.01}, "notes_on_the_results": {"warnings": ["The Fermi level has reached r²SCAN's own valence band, whose carriers hold it back, so the barriers are less sure. The edges are read just behind the relaxed atoms.", "A negative barrier's size isn't reliable, since the edges were corrected after the charge had settled, and the k-mesh misses the band's extremum. It means that there is little or no barrier, and that the other is about the gap."]}, "run_times": ["structure search with the learned potential PET-MAD and D3 (40 atoms): 124 s on 16 vCPUs (AMD EPYC).", "r²SCAN+rVV10 potentials and edges of a bulk crystal in our DFT code (2 atoms): 3 s on 16 vCPUs (AMD EPYC).", "HSE06 band edges of a bulk crystal in our DFT code (2 atoms): 5 s on 16 vCPUs (AMD EPYC).", "r²SCAN+rVV10 relaxation of a slab in our DFT code, 3 runs (16 to 40 atoms): 23 to 81 s each on 16 vCPUs (AMD EPYC, Intel Xeon).", "r²SCAN+rVV10 single point of a slab in our DFT code, 3 runs (16 to 40 atoms): 14 to 87 s each on 16 vCPUs (AMD EPYC, Intel Xeon)."]}